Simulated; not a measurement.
{"reaction": "Ru(C2H5)Cp(CO)2 + CH3 → Ru(CH3CH)Cp(CO)2 + CH4", "what": "Abstraction in the gas: CH3 takes H from C.", "abbreviations": {"Cp": "cyclopentadienyl, C5H5"}, "about": "One reaction of two uncharged molecules in the gas. The first is a precursor for atomic layer or chemical vapour deposition, a fragment of one or the product of its earlier exchanges, and the other a co-reactant, etchant, by-product or radical that it may meet. Such reactions run where doses overlap, and are only analogues of those on a surface. The reaction was listed by rule, so the same pair may react faster in another way, and its molecules may never have been made. Each is taken as a monomer, though some, such as BH3 and many of Al's, dimerise. Formulas show which atoms are joined, and no multiple bonds.", "method": {"program": "PySCF 2.15.1, in Gaussian basis sets with density fitting. Elements beyond Kr have scalar-relativistic core potentials, and lighter ones no relativity.", "search": "The learned potential OrbMol-v2 searched each molecule's shapes, conformers and spins. It sought the path from random guesses with the bonds half made, and by drawing the free molecules together, and followed each saddle down on both sides. Isomers of one complex are taken to interconvert freely.", "structures": "The lowest few forms of each molecule and the lowest path's saddles were relaxed in ωB97X-D3(BJ), in def2-TZVP with def2-SVP on C and H. So were that path's intermediates, and the reactants' complex and the deepest one where the potential binds them by over 34 kJ/mol, in one whole spin. That functional also gave the harmonic vibrations (by finite differences), the dipoles, the Mayer bond orders and the Hirshfeld charges, whose free atoms are spherical, spin-restricted Hartree–Fock ones.", "energies": "Single points on those structures in def2-TZVPD, with no counterpoise correction. ωB97M-V is the main method, and each molecule has the spin that is lowest in it. Open shells are unrestricted, and so is a singlet saddle, pair's complex or molecule with a partly filled d shell, where ωB97X-D3(BJ) finds that lower. Those states were tested for stability only in that functional, from which the others start. The d⁰ molecules of Cr, Ru and Os were tested too, unless a doubt says otherwise, but are taken as open shells only where all four functionals prefer that by 8 kJ/mol or more, since exact exchange favours it. Other singlet molecules are restricted and untested. r²SCAN has no exact exchange, and usually puts barriers too low. Spin–orbit coupling is left out, but for the levels of free O, OH and halogen atoms, which are from separate first-order PBE0 runs in our DFT code.", "thermal_terms": "Ideal gases at 1 bar, of rigid rotors with unscaled harmonic vibrations, each in one conformer. The entropy of modes under about 100 cm⁻¹ is damped by Grimme's formula. All the methods share these terms.", "rates": "Transition-state theory from the free reactants over each saddle, with Eckart's tunnelling. That is in series with their meeting, as hard spheres 5 Å across, and with the products' parting, by detailed balance with such a meeting (or for a single product, with its falling apart at kT/h). They're forward rates, in the limit of high pressure, with any complex in a steady state. An error of 10 kJ/mol changes one eightfold at 300 °C. The shared entropies' error can be tenfold too, and isn't in the spread."}, "known_errors": ["Against measurements on small molecules, ωB97M-V missed three of our five marks. Its reaction enthalpies are off by 7 kJ/mol on average (8%) in 27 cases with no transition metal, which passed, and by 20 (24%) in 14 with one, which missed. Its 16 rates of abstraction are off threefold on average, which passed. Its 12 other rates are off twentyfold, and their changes between like cases by 106%, which missed. The worst are its only two of transition metals: Ti(NMe2)4 with NH3 is ten million times too slow, for no known reason, and Fe(CO)4 with H2, which changes spin, 20,000 times too fast. Its 20 activation energies are off by 7 kJ/mol (42%), which missed. In that order CCSD(T), which lacks that Ti case, is off by 6%, 16%, elevenfold, eightfold and 21%. Four more cases have no calculated rate. Nearly all the rates are of silanes and germanes, and none is of Mo, W, Ru, Rh or Ir, nor of an exchange between centres, a silylation, an addition to an oxo or a transfer of O.", "In 47 random cases with a rate, most of them small, a separate search from other random starts gave one over ten times higher in 1 (2%), by 300,000 times, and over ten times lower in 2.", "DFT refines only the potential's lowest saddle for a stage, unless that fails. "], "molecules": {"Ru(C2H5)Cp(CO)2": {"spin": "singlet", "reacting_bonds": ["C–H 1.10 Å, order 0.95"], "charges_e": ["Ru +0.33", "C -0.20"], "dipole_D": 2.94, "symmetry_number": 1}, "CH3": {"spin": "doublet", "dipole_D": 0.0, "symmetry_number": 6}, "Ru(CH3CH)Cp(CO)2": {"spin": "doublet", "charges_e": ["Ru +0.33"], "dipole_D": 2.87, "symmetry_number": 1}, "CH4": {"spin": "singlet", "reacting_bonds": ["C–H 1.10 Å, order 1.00"], "dipole_D": 0.0, "symmetry_number": 12}}, "reaction_enthalpy_at_298_K_kJ_mol": {"ωB97M-V": -34.7, "PW6B95-D3(BJ)": -39.9, "PBE0-D3(BJ)": -38.1, "r²SCAN-D4": -37.5, "range": "5.2 kJ/mol, 14% of their mean size", "signs": "agree"}, "of_which_zero_point_kJ_mol": 1.9, "reaction_entropy_at_298_K_J_mol_K": 4.8, "ωB97M-V_reaction_free_energy_at_1_bar_kJ_mol": {"100 °C": -36.3, "200 °C": -36.4, "300 °C": -36.3, "400 °C": -36.1}, "paths": [{"whole_spin": "doublet", "tries": 224, "path": "The lowest found. A lower one may exist.", "stages": [{"saddle_between": "the reactants' complex and the products' complex, by descents on the potential, whose saddle is like this one", "imaginary_mode_cm-1": "1618i", "enthalpy_over_the_free_reactants_at_298_K_kJ_mol": {"ωB97M-V": 35.8, "PW6B95-D3(BJ)": 26.2, "PBE0-D3(BJ)": 21.1, "r²SCAN-D4": 21.1, "range": "14.7 kJ/mol, 56% of their mean size", "signs": "agree"}, "of_which_zero_point_kJ_mol": -3.9, "entropy_at_298_K_J_mol_K": -132.8, "parting": ["C–H 1.28 Å, order 0.55"], "forming": ["C–H 1.43 Å, order 0.50"], "charge_on_the_first_reactants_atoms_e": 0.05, "spin_on_them": 0.48, "structure_Å": "Ru 0.00 0.00 0.00; C 2.10 0.04 -0.15; H 2.53 1.02 -0.40; H 2.54 -0.13 1.05; C 2.74 -1.05 -1.00; H 2.41 -2.06 -0.70; H 2.49 -0.93 -2.07; H 3.84 -1.02 -0.91; C 0.19 -1.94 1.15; H 1.17 -2.36 1.39; C -0.52 -1.01 1.95; H -0.22 -0.64 2.92; C -1.75 -0.69 1.26; H -2.53 -0.02 1.62; C -1.76 -1.41 0.04; H -2.56 -1.38 -0.71; C -0.55 -2.18 -0.05; H -0.27 -2.86 -0.85; C -0.01 0.48 -1.80; O -0.01 0.75 -2.91; C 0.11 1.78 0.54; O 0.18 2.87 0.89; C 3.16 -0.34 2.31; H 3.44 -1.41 2.33; H 4.03 0.33 2.31; H 2.40 -0.07 3.05"}], "lowest_complexes_found": [{"what": "the reactants' complex", "enthalpy_over_the_free_reactants_at_298_K_kJ_mol": {"ωB97M-V": -2.1, "PW6B95-D3(BJ)": -2.6, "PBE0-D3(BJ)": -3.2, "r²SCAN-D4": -2.4, "range": "1.1 kJ/mol, of values near zero", "signs": "agree"}, "entropy_at_298_K_J_mol_K": -96.4, "parting": ["C–H 1.10 Å, order 0.94"], "forming": ["C–H 2.75 Å, order 0.02"], "charge_on_the_first_reactants_atoms_e": -0.01, "spin_on_them": 0.04}]}], "rates": {"°C": [100, 200, 300, 400], "log10_rate_constant_cm3_per_molecule_and_s": {"ωB97M-V": [-17.6, -16.8, -16.2, -15.7], "PW6B95-D3(BJ)": [-16.4, -15.8, -15.3, -15.0], "PBE0-D3(BJ)": [-15.7, -15.2, -14.9, -14.6], "r²SCAN-D4": [-15.7, -15.2, -14.9, -14.6], "range": [1.9, 1.6, 1.3, 1.1]}, "ωB97M-V_log10_chance_per_collision": [-8.4, -7.6, -7.0, -6.6], "ωB97M-V_limited_at_300_°C_by": "a saddle", "ωB97M-V_tunnelling_factor_at_the_highest_saddle": [6.5, 3.0, 2.1, 1.7]}, "run_times": ["search over shapes, conformers and spins, with the learned potential OrbMol-v2, 4 runs (4 to 22 atoms): 9 to 219 s each on 4 vCPUs (AMD EPYC, Intel Xeon).", "ωB97X-D3(BJ) relaxations and vibrations, and single points in four functionals, in PySCF, 2 runs (21 to 22 atoms): 4,046 to 5,377 s each on 8 vCPUs (AMD EPYC).", "ωB97X-D3(BJ) relaxations and vibrations, and single points in four functionals, in PySCF, 2 runs (4 to 5 atoms): 15 to 17 s each on 4 vCPUs (AMD EPYC).", "search for a reaction's path, with the learned potential OrbMol-v2, 2 runs (26 atoms): 604 to 1,101 s each on 16 vCPUs (AMD EPYC, Intel Xeon).", "ωB97X-D3(BJ) saddle search and vibrations, and single points in four functionals, in PySCF (26 atoms): 3,779 s on 16 vCPUs (AMD EPYC).", "ωB97X-D3(BJ) relaxation of a complex, its vibrations, and single points in four functionals, in PySCF (26 atoms): 4,532 s on 16 vCPUs (AMD EPYC)."]}